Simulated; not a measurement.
{"formula": "Sr5Ta5O17", "space_group": "Pnnm", "property": "orbital make-up of the electronic states", "method": {"name": "r²SCAN, with Löwdin's projections of the states", "program": "our DFT code", "known_error": "In our tests on 61 crystals, our DFT code and VASP agreed within 0.05 eV on a centre and 1 point on a share nine times in ten, but another choice of orbitals often changes a share by 10 to 60% of itself, and typically moves a centre by 0.1 eV, or by 0.3 for an early metal's d and 0.7 for a metal's p."}, "notes": ["Our DFT code projects the states on free atoms' orbitals, made orthogonal by Löwdin's method, and our own script averages over energy, so counts and shares are approximate.", "A shell's centre is the mean energy of the middle 80% of its filled states, over all its element's atoms, and its marks are the means around their 10% and 90% points. Its count includes its share of the bonds, so a formally empty shell has one too.", "What a shell has below the lowest energy that is counted, as in the 2s bands of N, O and F, is left out, so its count can be short.", "Energies are from the Fermi level, and states are counted down to −12 eV. A shell may have gaps between its marks, so its centre is a mean and needn't be a level. Weight in a distant band can pull a mark far out, and the centre too.", "Densities of states are of both spins, and are converged to about 5%, except beside narrow peaks and in dips. Those at the Fermi level are averaged over about 0.1 eV, so beside a steep edge they take in its tail.", "The rest of the states lies in shells that aren't named, such as most elements' outer s, or in no orbital, as between the atoms. Most metals' empty p shells aren't projected on, so their neighbours' counts and shares take in part of that weight.", "The empty d shell of Sr is projected on for the shares, and not for the counts.", "The d shell of Sr is wide enough to take in part of the neighbours' states, so its weight at the Fermi level can be too high.", "These states are calculated without spin–orbit coupling, which would split Ta 5d."], "caution": "The crystal's structure or ground state is in some doubt; see the notes after the results.", "values": {"filled_shells": {"Ta 5d": {"electrons_per_atom": 2.5, "centre_eV": -7.12, "lower_mark_eV": -8.6, "upper_mark_eV": -3.8}, "O 2p": {"electrons_per_atom": 5.0, "centre_eV": -5.92, "lower_mark_eV": -8.1, "upper_mark_eV": -4.3}}, "states_at_the_fermi_level_per_eV_per_atom": 0.088, "mean_states_per_eV_per_atom_in_ranges_from_the_fermi_level": {"−1.5 to 0 eV": 0.025, "−0.3 to 0 eV": 0.1, "0 to 0.3 eV": 0.11, "0 to 1.5 eV": 0.24}, "shares_at_the_fermi_level_percent": {"Ta 5d": 82, "O 2p": 12, "Sr 4d": 3, "the rest": 2}, "states_at_the_fermi_level_per_eV_per_atom_of_its_element": {"Sr 4d": 0.016, "Ta 5d": 0.39, "O 2p": 0.017}}, "structure": {"cell": {"a": 5.676, "b": 32.953, "c": 3.99}, "sites": [["Sr", "2a", 0, 0, 0], ["Sr", "4g", 0.0194, 0.2194, 0], ["Sr", "4g", 0.4913, 0.0901, 0], ["Ta", "2c", 0, 0.5, 0], ["Ta", "4g", 0.0073, 0.3245, 0], ["Ta", "4g", 0.5013, 0.5887, 0], ["O", "2d", 0, 0.5, 0.5], ["O", "4g", -0.003, 0.0835, 0], ["O", "4g", 0.2221, 0.716, 0], ["O", "4g", 0.2208, 0.3779, 0], ["O", "4g", 0.2363, 0.5451, 0], ["O", "4g", 0.2545, 0.6277, 0], ["O", "4g", 0.2576, 0.2883, 0], ["O", "4g", 0.2725, 0.4612, 0], ["O", "4g", 0.5001, 0.8321, 0]], "relaxed_in": "r²SCAN", "starting_structure": "a guess, made by putting other elements into another crystal's structure, and relaxing or resizing it with learned potentials"}, "ground_state": {"method": "r²SCAN", "program": "our DFT code", "energy_above_hull_meV_per_atom": 8, "magnetic_order": "none"}, "notes_on_the_results": {"notes": ["Within 1.5 eV of the Fermi level the density of states, per eV and atom and averaged over about 0.1 eV, is highest (0.40) at the upper end of that range. Unaveraged, it is under 0.002, as in a gap or a very light band, from about −3.75 to −0.45 eV.", "The remaining notes are on the crystal's structure and ground state.", "The ground state's Fermi level lies about 0.4 eV above a gap of about 3.3 eV, with 2 electrons between them for every 54 atoms. A functional without exact exchange, or a high symmetry, can spread out a carrier that the real crystal traps."]}, "run_times": {"this_property": ["Our DFT code, r²SCAN single point with density of states, 2 runs (54 atoms, 162 k-points, 612-point k-mesh for the density of states): 5.3 to 7.1 min each on 16 vCPUs (AMD EPYC).", "Of these, the runs added for the analysis of the shells (methods run: r²SCAN) used 1.9 vCPU-hours.", "Of these, the runs added for the analysis of the Fermi level (methods run: r²SCAN) used 85 vCPU-minutes.", "A calculation may also rest on runs that weren't added for it."]}}